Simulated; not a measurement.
{"film": "amorphous InGaZnO₄", "defect": "one Cl in place of an O", "method": "Plane-wave PAW DFT in our DFT code, at the one k-point (¼, ¼, ¼) and at the film's own fixed lattice. r²SCAN found the structures, with the middle of a smooth cutoff at 330 eV in the searches and then at 540 eV. HSE06, DD-PBE0 and HISS are single points at those structures, at 510 eV. DD-PBE0 has 1/ε∞ = 0.276 of exact exchange, by the film's calculated ε∞, and HISS is a double range-separated hybrid. An even number of electrons was relaxed without spin, and then tested for a lower magnetic state in r²SCAN, but not in the hybrids. \"HSE06, relaxed\" is no single point, but has each structure converged again in HSE06. At each charge DFT relaxed starting structures about the site. Where a first round of those gave a form of the wanted sort, with an even number of electrons, a learned potential proposed more. The lowest form of that sort was taken, which needn't be the lowest in the cell. Where hops were searched, it then settled, step by step, into any lower minimum that it reaches with its charge kept, either over less than 0.2 eV or, if that minimum is no hop away, by a way no higher than its lowest hop. The film wasn't annealed about it. At +1 it's the ion Cl⁻ at the chosen O's site, or within 2.5 Å of it. At −1, r²SCAN searched for a form that traps two further electrons on metals, of which one lies within 4.2 Å of that site or of the ion. Where there is none, or the level (+1/−1) lies over the conduction edge, it's a shallow donor as far as this search shows, and any such trap is at most metastable. Its starts had the ion at or beside its site, so that form and level are for an ion that has had no time to diffuse away. Parting into a neutral vacancy and a distant ion is often lower, and is estimated apart, where both were calculated. That adds the vacancy's formation energy to that of the added ion that is its cell's lowest in r²SCAN, with no interaction or barrier. Charge 0 wasn't searched, since all three traps of one electron that we tested gave it to the band in a larger cell. A hop moves the defect by over 1.5 Å, or changes which anions are bonded to each other. It keeps its charge all the way, and in r²SCAN has a barrier back of at least 0.15 eV. Ways on which the charge leaves for a band weren't aimed at, and don't count. A move of under 2.5 Å counts only if the ion both loses a metal and gains one. Changing places with an O was hardly searched. A hop may only cross the void that it's in, and leaving that can take several times as much, so the lowest doesn't show how mobile it is. Its hops were aimed at places between the film's atoms. Most leave its own site vacant, though an O may move in. Those by way of a second vacancy, which may be far lower, weren't searched. A hop's barrier is r²SCAN's highest saddle over the start, with no zero-point energy or correction for images. Where it has several, those within 0.1 eV of that one were tested too, and some lower ones, as where its prefactor is large. Its rate adds the waiting time over any of them that lengthens the wait by a quarter or more in some method. An untested one may still be the slowest. A rate is along that one way, and counts no time in any minimum but the start. A hop's end may fall further. A single hop may be undone, so these aren't the activation energies of diffusion. Rates are from harmonic transition-state theory with quantum modes and no thermal expansion, times Skodje and Truhlar's tunnelling factor for a parabolic barrier. A prefactor is one saddle's rate divided by exp(−barrier/kT), so it includes the zero-point energy, which the barrier leaves out. Every method's rate has r²SCAN's prefactor, in which any other mode within 15 cm⁻¹ of zero counts as 15. A hop is a site's lowest of its sort in r²SCAN, even where the defect would sooner ionise. A site has no value where none of that sort was converged, and may have none where its search suggests a lower one, so those that have one needn't be typical. Nor has it one in a method in which the hop is shallow, with a filled level at its start or a counted saddle over the conduction edge or within 0.3 eV of it. Of a site's hops that end with the same sort of bonds among anions, only the lowest counts, and none does where a lower way was left unjoined. Two sites that lead to one form and hop count once. Each quantity is over the sites that have it in all the methods shown, if there are at least four, and a method that lacks over a fifth of its sites isn't shown. Any groups are by the metals about the defect's anion at the start.", "film's_making": "The film is modelled by 8 cubic, periodic and stoichiometric cells of 168 atoms, with no surface and no hydrogen of their own. A learned potential cooled each from a melt, at 10 K/ps from 1,900 to 700 K, at no pressure. r²SCAN relaxed the cells to zero pressure, though a cube keeps a shear stress of about 1 GPa, and aged them: it put a vacancy (neutral, and +2) or a proton at each O, or a hydride beside each metal atom, relaxed, undid that and relaxed again, and kept any form that was over 0.04 eV lower with no O–O or metal–metal bond. A wider search can still find lower ones. A sputtered or ALD film isn't made so, and its structure may differ.", "known_errors": {"hops": "At 14 sites of seven such defects in two compositions, r²SCAN's search was repeated with about twice the starts and paths. Two, of F and Cl in an O's place, found lower starts and hadn't ended. Of the others' 14 lowest barriers, eight stayed within 0.05 eV, and six fell, by 3 to 23%, so a lower hop is often missed. Converged again in cells four times as large, in r²SCAN at the lower cutoff, 13 barriers moved by 0.06 eV (root mean square; 4% of their mean), and one of them by about 20%. Another, which moves 26 atoms, didn't converge there. At the same structures, 94 r²SCAN barriers, none of them O₂'s, differed in VASP by 0.05 eV (root mean square; 4% of their mean), and the oxide ion's by 9%. Against the RPA at the same structures, 131 barriers of F, Cl, N₂ and the oxide ion differed by 8% in r²SCAN, 4% in HSE06, 5% in DD-PBE0 and 14% in HISS (root mean squares, over their mean of 1.3 eV). These defects' prefactors weren't tested, and nor was the harmonic approximation."}, "lab_check": {"hops": "We know of no measured barrier or rate that is surely this defect's, so these values are unchecked."}, "density_g/cm³": 5.84, "sites": "16 in 8 cells, each an O that was chosen at random, apart from its cell's others", "sites_at_which_a_hop_was_found,_by_charge": {"+1": 14}, "the barrier of the lowest hop found at charge +1 (Cl moves to another place), in eV": {"sites": 12, "mean": {"r²SCAN": 1.93, "HSE06": 1.99, "DD-PBE0": 2.01, "HISS": 2.12, "HSE06, relaxed": 2.0}, "standard_deviation": {"r²SCAN": 0.82, "HSE06": 0.79, "DD-PBE0": 0.78, "HISS": 0.75, "HSE06, relaxed": 0.79}, "least": {"r²SCAN": 1.0, "HSE06": 1.11, "DD-PBE0": 1.13, "HISS": 1.18, "HSE06, relaxed": 1.11}, "most": {"r²SCAN": 3.26, "HSE06": 3.34, "DD-PBE0": 3.35, "HISS": 3.44, "HSE06, relaxed": 3.36}, "note": "Those that have it needn't be typical."}, "log10 of the rate per second of the lowest hop found at charge +1 (Cl moves to another place), at 100 °C": {"sites": 11, "mean": {"r²SCAN": -11.3, "HSE06": -12.0, "DD-PBE0": -12.3, "HISS": -13.9, "HSE06, relaxed": -12.1}, "standard_deviation": {"r²SCAN": 10.2, "HSE06": 9.5, "DD-PBE0": 9.4, "HISS": 9.0, "HSE06, relaxed": 9.5}}, "log10 of the rate per second of the lowest hop found at charge +1 (Cl moves to another place), at 250 °C": {"sites": 11, "mean": {"r²SCAN": -4.3, "HSE06": -4.8, "DD-PBE0": -5.0, "HISS": -6.1, "HSE06, relaxed": -4.8}, "standard_deviation": {"r²SCAN": 7.2, "HSE06": 6.8, "DD-PBE0": 6.7, "HISS": 6.4, "HSE06, relaxed": 6.8}}, "log10 of the rate per second of the lowest hop found at charge +1 (Cl moves to another place), at 400 °C": {"sites": 11, "mean": {"r²SCAN": -0.4, "HSE06": -0.8, "DD-PBE0": -1.0, "HISS": -1.8, "HSE06, relaxed": -0.8}, "standard_deviation": {"r²SCAN": 5.6, "HSE06": 5.3, "DD-PBE0": 5.2, "HISS": 5.0, "HSE06, relaxed": 5.3}}}